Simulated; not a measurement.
{"material": "Imma BaAg₂(011) on P6₃/mmc BN(0001)", "family": "metals on semiconductors and insulators", "design": {"substrate": "BN", "film": "BaAg2", "fit": 1}, "method": "One abrupt interface between two stoichiometric slabs in vacuum, at 0 K, with the film strained to the substrate. Indices are on the axes of each space group's standard setting. Each crystal was relaxed beforehand in r²SCAN+rVV10 in VASP. The learned potential PET-MAD ranked its faces and endings, and with D3 chose the arrangement, and but for magnetic metals and some other magnets set the film's thinning and inner displacements and each slab's far face, which DFT holds as they are. r²SCAN+rVV10 in our DFT code (PAW, 480 eV, dipole correction) relaxed up to 6 Å on each side of the interface, and the same atoms of each slab alone, for up to three pairs of endings. The values are those of the pair with the highest work of separation less the cost of its two cuts, which is the potential's less what the bare slabs gain in DFT. Band edges are those of the unstrained bulk crystals in HSE06, plus any spin–orbit shift from r²SCAN in VASP, lined up by the atoms' potentials in each slab's middle, and followed to the interface along any field there.", "check_against_measurements": {"summary": "The barriers were compared with published measurements on 249 pairs, whatever face was measured and with a pair's two barriers related by its measured gap, and were 0.45 eV off for electrons and 0.53 for holes (root mean square), with the largest misses on wide gaps. Their differences between two substrates under one metal beat predicting none, though for electrons only narrowly without the gaps of over 5 eV, but those between two metals on one substrate didn't: they were 0.44 eV off against 0.38, though 70% of those measured at 0.2 eV or more had the right sign. The works were compared with those of 62 pairs, mostly from liquid drops on ceramics or glass and then raised by 28% (the median by which the solid metals' calculated surface energies exceed their liquids' measured surface tensions), and were 0.76 J/m² too high on average, most of all on nitrides, SiC and diamond, and their differences were worse than predicting none (1.04 against 0.54 J/m²). The dipole is unchecked. Where two metals' barriers were calculated to differ by 0.65 eV or more, the measured difference was typically a third of that, so a ranking of metals is the calculation's, and may not hold in real contacts. The 25 electron barriers that were calculated at 0.6 eV or less, with 1.5 eV or more for holes, were 0.5 eV too low on average. About a fifth of the library was added after this comparison: most of its magnets, ordered alloys and semimetals, every crystal of over 24 atoms, and those with Pr, Nd or a noble gas. Eleven electron barriers with those metals, seven of them Cr's, were then 0.77 eV off, or 0.43 without Cr on BN, which was 2.2 eV too low. Three more were stopped unfinished.", "properties": {"electron barrier": {"bar": "missed, with an error in a change of substrate of 0.63 eV, against a bar of 0.40 and 1.31 for predicting no change", "least_change_taken_as_resolved": "0.65 eV"}, "hole barrier": {"bar": "missed, with an error in a change of substrate of 0.80 eV, against a bar of 0.40 and 1.71 for predicting no change", "least_change_taken_as_resolved": "0.8 eV"}}, "failed": {"a barrier's change between two metals on one substrate": "an error of 0.44 eV, against a bar of 0.40 and 0.38 for predicting no change", "work of separation": "an error in a change of 1.04 J/m², against a bar of 0.45 and 0.54 for predicting no change"}}, "known_limit": "Against measurements of liquid metals on crystals with a gap, this method's works of separation did worse than predicting no change. They are those of ideal, clean faces, and can be many times the measured ones, above all on diamond, SiC and nitrides.", "warnings": ["Nothing tests how far the two crystals would react in time, or whether this interface could be grown. Other faces, endings or oxygen contents can give very different values."], "substrate": {"formula": "BN", "space_group": "P6_3/mmc", "lattice_lengths_A": [2.502, 2.502, 6.471], "face": "(0001)", "cells_in_the_ending": 1, "outer_planes_before_relaxing": "BN, BN at 3.2 Å", "on_the_relaxed_bare_face": "each element's outermost atom lies at a depth of 0.0 Å for N and 0.0 Å for B", "hse06_gap_eV": 5.52, "r2scan_rvv10_gap_without_spin_orbit_coupling_eV": 4.72, "spin_orbit_coupling_included": false, "bare_ionisation_energy_eV": 6.64, "bare_electron_affinity_eV": 1.13}, "film": {"formula": "BaAg2", "space_group": "Imma", "lattice_lengths_A": [4.95, 7.989, 8.359], "face": "(011)", "cells_in_the_ending": 1, "outer_planes_before_relaxing": "BaAg, Ag at 1.1 Å, Ag at 2.3 Å", "on_the_relaxed_bare_face": "each element's outermost atom lies at a depth of 0.0 Å for Ba and 0.4 Å for Ag", "note": "The lattice lengths are the unstrained crystal's, and the bare levels the strained film's.", "bare_work_function_eV": 2.3}, "fit": "3 cells of BaAg₂(011) on 16 of BN(0001), with [100] along [11-20], in 86.8 Å² and 228 atoms; the film is strained by +1.1% and +0.0% in the plane and −0.5% along its normal", "values": {"electron_barrier_eV": 0.59, "hole_barrier_eV": 4.93, "work_of_separation_J_per_m2": 0.34, "shortest_distance_across_A": 3.28, "interface_dipole_eV": 0.58}, "standard_errors": {}, "definitions": {"electron_barrier_eV": "The substrate's conduction edge less the Fermi level.", "hole_barrier_eV": "The Fermi level less the substrate's valence edge.", "work_of_separation_J_per_m2": "The energy to part the interface into two relaxed slabs, with the film still strained.", "shortest_distance_across_A": "The shortest distance between an atom of the substrate and one of the film.", "interface_dipole_eV": "How far joining raises the film's levels against the substrate's, from where a common vacuum level puts them."}, "search": ["the learned potential PET-MAD, with D3's dispersion, relaxed 32 placings, and has a work of separation of 0.40 J/m² for this one", "BN ends, before relaxing and in one cell of its face, in BN, BN at 3.2 Å", "BaAg₂ ends, before relaxing and in one cell of its face, in BaAg, Ag at 1.1 Å, Ag at 2.3 Å"], "other_endings": [], "bonding": "shortest distance across 3.28 Å (Ba–N, the film's atom first); contacts within 1.17 times their covalent radii and 0.7 Å of both atoms' shortest: Ba–N 3.5 per nm² at 3.28–3.32 Å, Ba–B 3.5 per nm² at 3.31–3.36 Å", "structure": {"cell_A": [[-5.005, 0.0, 0.0], [-2.502, -17.336, 0.0], [0.0, 0.0, 43.2]], "symbols": "B N B N B N B N B N B N B N B N B N B N B N B N B N B N B N B N B N B N B N B N B N B N B N B N B N B N B N B N B N B N B N B N B N B N B N B N B N B N B N B N B N B N B N B N B N B N B N B N B N B N B N B N B N B N B N B N B N B N B N B N B N B N B N B N B N B N B N B N B N B N B N B N B N B N B N B N B N B N B N B N B N B N B N B N B N B N B N B N B N B N B N B N B N B N B N B N Ba Ag Ag Ag Ag Ba Ba Ag Ag Ag Ag Ba Ba Ag Ag Ag Ag Ba Ba Ag Ag Ag Ag Ba Ba Ag Ag Ag Ag Ba Ba Ag Ag Ag Ag Ba", "substrate_atoms": 192, "positions_from_the_learned_potential_A": [[-6.24, -13.72, 7.17], [-4.99, -14.45, 7.17], [-5.01, -14.46, 10.49], [-6.27, -13.73, 10.49], [-6.26, -13.72, 13.86], [-5.0, -14.45, 13.86], [-5.0, -14.45, 17.1], [-6.26, -13.72, 17.1], [-6.25, -13.72, 20.45], [-5.0, -14.44, 20.46], [-5.01, -14.46, 23.7], [-6.25, -13.73, 23.74], [-3.74, -13.72, 7.17], [-2.49, -14.45, 7.17], [-2.51, -14.46, 10.49], [-3.76, -13.73, 10.49], [-3.75, -13.72, 13.86], [-2.5, -14.45, 13.86], [-2.5, -14.45, 17.1], [-3.75, -13.72, 17.1], [-3.75, -13.72, 20.45], [-2.5, -14.44, 20.46], [-2.5, -14.46, 23.73], [-3.75, -13.73, 23.76], [-4.99, -11.56, 7.17], [-3.74, -12.28, 7.17], [-3.76, -12.29, 10.49], [-5.01, -11.57, 10.49], [-5.0, -11.56, 13.86], [-3.75, -12.28, 13.86], [-3.75, -12.28, 17.1], [-5.0, -11.56, 17.1], [-5.0, -11.55, 20.44], [-3.75, -12.28, 20.45], [-3.75, -12.28, 23.71], [-5.0, -11.56, 23.73], [-6.24, -9.39, 7.17], [-4.99, -10.11, 7.17], [-5.01, -10.12, 10.49], [-6.27, -9.4, 10.49], [-6.26, -9.39, 13.86], [-5.0, -10.11, 13.86], [-5.0, -10.11, 17.1], [-6.26, -9.39, 17.1], [-6.25, -9.39, 20.44], [-5.0, -10.11, 20.45], [-5.0, -10.12, 23.75], [-6.26, -9.4, 23.76], [-2.49, -11.56, 7.17], [-6.24, -12.28, 7.17], [-6.27, -12.29, 10.49], [-2.51, -11.57, 10.49], [-2.5, -11.56, 13.86], [-6.26, -12.28, 13.86], [-6.26, -12.28, 17.1], [-2.5, -11.56, 17.1], [-2.5, -11.55, 20.44], [-6.25, -12.28, 20.45], [-6.26, -12.28, 23.71], [-2.5, -11.56, 23.68], [-3.74, -9.39, 7.17], [-2.49, -10.11, 7.17], [-2.51, -10.12, 10.49], [-3.76, -9.4, 10.49], [-3.75, -9.39, 13.86], [-2.5, -10.11, 13.86], [-2.5, -10.11, 17.1], [-3.75, -9.39, 17.1], [-3.75, -9.39, 20.44], [-2.5, -10.11, 20.45], [-2.51, -10.12, 23.72], [-3.75, -9.4, 23.75], [-4.99, -7.22, 7.17], [-3.74, -7.95, 7.17], [-3.76, -7.96, 10.49], [-5.01, -7.23, 10.49], [-5.0, -7.22, 13.86], [-3.75, -7.95, 13.86], [-3.75, -7.95, 17.1], [-5.0, -7.22, 17.1], [-5.0, -7.22, 20.45], [-3.75, -7.94, 20.46], [-3.76, -7.95, 23.73], [-5.01, -7.23, 23.72], [-2.49, -7.22, 7.17], [-1.23, -7.95, 7.17], [-1.26, -7.96, 10.49], [-2.51, -7.23, 10.49], [-2.5, -7.22, 13.86], [-1.25, -7.95, 13.86], [-1.25, -7.95, 17.1], [-2.5, -7.22, 17.1], [-2.5, -7.22, 20.45], [-1.24, -7.94, 20.46], [-1.25, -7.95, 23.71], [-2.51, -7.23, 23.76], [-3.74, -5.06, 7.17], [-2.49, -5.78, 7.17], [-2.51, -5.79, 10.49], [-3.76, -5.07, 10.49], [-3.75, -5.06, 13.86], [-2.5, -5.78, 13.86], [-2.5, -5.78, 17.1], [-3.75, -5.06, 17.1], [-3.75, -5.05, 20.44], [-2.5, -5.78, 20.45], [-2.51, -5.78, 23.73], [-3.76, -5.06, 23.71], [-4.99, -2.89, 7.17], [-3.74, -3.61, 7.17], [-3.76, -3.62, 10.49], [-5.01, -2.9, 10.49], [-5.0, -2.89, 13.86], [-3.75, -3.61, 13.86], [-3.75, -3.61, 17.1], [-5.0, -2.89, 17.1], [-5.0, -2.89, 20.45], [-3.75, -3.61, 20.46], [-3.76, -3.63, 23.74], [-5.01, -2.9, 23.79], [-1.23, -5.06, 7.17], [-4.99, -5.78, 7.17], [-5.01, -5.79, 10.49], [-1.26, -5.07, 10.49], [-1.25, -5.06, 13.86], [-5.0, -5.78, 13.86], [-5.0, -5.78, 17.1], [-1.25, -5.06, 17.1], [-1.25, -5.05, 20.44], [-5.0, -5.78, 20.45], [-5.01, -5.78, 23.72], [-1.26, -5.06, 23.73], [-2.49, -2.89, 7.17], [-1.23, -3.61, 7.17], [-1.26, -3.62, 10.49], [-2.51, -2.9, 10.49], [-2.5, -2.89, 13.86], [-1.25, -3.61, 13.86], [-1.25, -3.61, 17.1], [-2.5, -2.89, 17.1], [-2.5, -2.89, 20.45], [-1.25, -3.61, 20.46], [-1.26, -3.62, 23.76], [-2.51, -2.9, 23.78], [-3.74, -0.72, 7.17], [-2.49, -1.44, 7.17], [-2.51, -1.45, 10.49], [-3.76, -0.73, 10.49], [-3.75, -0.72, 13.86], [-2.5, -1.44, 13.86], [-2.5, -1.44, 17.1], [-3.75, -0.72, 17.1], [-3.75, -0.72, 20.46], [-2.5, -1.44, 20.46], [-2.51, -1.45, 23.74], [-3.76, -0.73, 23.77], [-1.23, -0.72, 7.17], [-4.99, -1.44, 7.17], [-5.01, -1.45, 10.49], [-1.26, -0.73, 10.49], [-1.25, -0.72, 13.86], [-5.0, -1.44, 13.86], [-5.0, -1.44, 17.1], [-1.25, -0.72, 17.1], [-1.25, -0.72, 20.46], [-5.0, -1.44, 20.47], [-5.01, -1.45, 23.72], [-1.25, -0.73, 23.71], [-4.99, -15.89, 7.17], [-3.74, -16.61, 7.17], [-3.76, -16.62, 10.49], [-5.01, -15.9, 10.49], [-5.0, -15.89, 13.86], [-3.75, -16.61, 13.86], [-3.75, -16.61, 17.1], [-5.0, -15.89, 17.1], [-5.0, -15.89, 20.46], [-3.75, -16.61, 20.46], [-3.75, -16.62, 23.73], [-5.01, -15.9, 23.73], [-2.49, -15.89, 7.17], [-6.24, -16.61, 7.17], [-6.27, -16.62, 10.49], [-2.51, -15.9, 10.49], [-2.5, -15.89, 13.86], [-6.26, -16.61, 13.86], [-6.26, -16.61, 17.1], [-2.5, -15.89, 17.1], [-2.5, -15.89, 20.46], [-6.25, -16.61, 20.47], [-6.26, -16.62, 23.74], [-2.5, -15.9, 23.74], [-4.5, -9.94, 36.03], [-4.49, -6.46, 35.6], [-1.99, -7.55, 34.99], [-1.99, -10.08, 33.69], [-4.5, -11.13, 32.72], [-4.5, -7.69, 32.59], [-2.01, -10.19, 30.27], [-2.0, -6.76, 30.16], [-4.5, -7.79, 29.14], [-4.54, -10.35, 27.89], [-2.04, -11.44, 27.24], [-2.01, -7.99, 26.8], [-1.99, -4.16, 36.03], [-1.99, -0.68, 35.6], [-4.49, -1.77, 34.99], [-4.5, -4.3, 33.69], [-1.99, -5.35, 32.72], [-2.0, -1.91, 32.59], [-4.49, -4.42, 30.26], [-4.47, -0.98, 30.17], [-1.96, -2.04, 29.16], [-1.98, -4.55, 27.83], [-4.48, -5.63, 27.24], [-4.43, -2.17, 26.79], [-7.0, -15.72, 36.03], [-1.99, -12.24, 35.6], [-4.49, -13.33, 34.99], [-4.5, -15.86, 33.69], [-7.0, -16.91, 32.72], [-2.0, -13.47, 32.59], [-4.49, -15.96, 30.29], [-4.51, -12.53, 30.16], [-2.02, -13.57, 29.16], [-6.97, -16.11, 27.89], [-4.46, -17.2, 27.31], [-4.55, -13.76, 26.81]], "relaxed_positions_A": [[-6.24, -13.72, 7.17], [-4.99, -14.45, 7.17], [-5.01, -14.46, 10.49], [-6.27, -13.73, 10.49], [-6.26, -13.72, 13.86], [-5.0, -14.45, 13.86], [-5.0, -14.45, 17.1], [-6.26, -13.72, 17.1], [-6.25, -13.73, 20.4], [-5.0, -14.45, 20.41], [-5.0, -14.45, 23.68], [-6.25, -13.73, 23.71], [-3.74, -13.72, 7.17], [-2.49, -14.45, 7.17], [-2.51, -14.46, 10.49], [-3.76, -13.73, 10.49], [-3.75, -13.72, 13.86], [-2.5, -14.45, 13.86], [-2.5, -14.45, 17.1], [-3.75, -13.72, 17.1], [-3.75, -13.73, 20.4], [-2.5, -14.45, 20.41], [-2.5, -14.45, 23.72], [-3.75, -13.73, 23.73], [-4.99, -11.56, 7.17], [-3.74, -12.28, 7.17], [-3.76, -12.29, 10.49], [-5.01, -11.57, 10.49], [-5.0, -11.56, 13.86], [-3.75, -12.28, 13.86], [-3.75, -12.28, 17.1], [-5.0, -11.56, 17.1], [-5.0, -11.56, 20.4], [-3.75, -12.28, 20.4], [-3.75, -12.27, 23.69], [-5.0, -11.56, 23.71], [-6.24, -9.39, 7.17], [-4.99, -10.11, 7.17], [-5.01, -10.12, 10.49], [-6.27, -9.4, 10.49], [-6.26, -9.39, 13.86], [-5.0, -10.11, 13.86], [-5.0, -10.11, 17.1], [-6.26, -9.39, 17.1], [-6.25, -9.39, 20.4], [-5.0, -10.11, 20.4], [-5.0, -10.12, 23.73], [-6.26, -9.39, 23.73], [-2.49, -11.56, 7.17], [-6.24, -12.28, 7.17], [-6.27, -12.29, 10.49], [-2.51, -11.57, 10.49], [-2.5, -11.56, 13.86], [-6.26, -12.28, 13.86], [-6.26, -12.28, 17.1], [-2.5, -11.56, 17.1], [-2.5, -11.56, 20.4], [-6.25, -12.28, 20.4], [-6.26, -12.28, 23.71], [-2.5, -11.56, 23.66], [-3.74, -9.39, 7.17], [-2.49, -10.11, 7.17], [-2.51, -10.12, 10.49], [-3.76, -9.4, 10.49], [-3.75, -9.39, 13.86], [-2.5, -10.11, 13.86], [-2.5, -10.11, 17.1], [-3.75, -9.39, 17.1], [-3.75, -9.39, 20.4], [-2.5, -10.11, 20.4], [-2.5, -10.12, 23.71], [-3.75, -9.39, 23.71], [-4.99, -7.22, 7.17], [-3.74, -7.95, 7.17], [-3.76, -7.96, 10.49], [-5.01, -7.23, 10.49], [-5.0, -7.22, 13.86], [-3.75, -7.95, 13.86], [-3.75, -7.95, 17.1], [-5.0, -7.22, 17.1], [-5.0, -7.22, 20.4], [-3.75, -7.95, 20.4], [-3.76, -7.95, 23.71], [-5.01, -7.23, 23.69], [-2.49, -7.22, 7.17], [-1.23, -7.95, 7.17], [-1.26, -7.96, 10.49], [-2.51, -7.23, 10.49], [-2.5, -7.22, 13.86], [-1.25, -7.95, 13.86], [-1.25, -7.95, 17.1], [-2.5, -7.22, 17.1], [-2.5, -7.22, 20.4], [-1.25, -7.95, 20.4], [-1.25, -7.95, 23.68], [-2.5, -7.23, 23.73], [-3.74, -5.06, 7.17], [-2.49, -5.78, 7.17], [-2.51, -5.79, 10.49], [-3.76, -5.07, 10.49], [-3.75, -5.06, 13.86], [-2.5, -5.78, 13.86], [-2.5, -5.78, 17.1], [-3.75, -5.06, 17.1], [-3.75, -5.06, 20.4], [-2.5, -5.78, 20.4], [-2.5, -5.77, 23.7], [-3.75, -5.06, 23.65], [-4.99, -2.89, 7.17], [-3.74, -3.61, 7.17], [-3.76, -3.62, 10.49], [-5.01, -2.9, 10.49], [-5.0, -2.89, 13.86], [-3.75, -3.61, 13.86], [-3.75, -3.61, 17.1], [-5.0, -2.89, 17.1], [-5.0, -2.89, 20.4], [-3.75, -3.61, 20.4], [-3.75, -3.62, 23.69], [-5.01, -2.89, 23.74], [-1.23, -5.06, 7.17], [-4.99, -5.78, 7.17], [-5.01, -5.79, 10.49], [-1.26, -5.07, 10.49], [-1.25, -5.06, 13.86], [-5.0, -5.78, 13.86], [-5.0, -5.78, 17.1], [-1.25, -5.06, 17.1], [-1.24, -5.06, 20.4], [-5.0, -5.78, 20.4], [-5.01, -5.78, 23.69], [-1.25, -5.06, 23.67], [-2.49, -2.89, 7.17], [-1.23, -3.61, 7.17], [-1.26, -3.62, 10.49], [-2.51, -2.9, 10.49], [-2.5, -2.89, 13.86], [-1.25, -3.61, 13.86], [-1.25, -3.61, 17.1], [-2.5, -2.89, 17.1], [-2.5, -2.89, 20.4], [-1.24, -3.61, 20.4], [-1.26, -3.62, 23.72], [-2.51, -2.89, 23.72], [-3.74, -0.72, 7.17], [-2.49, -1.44, 7.17], [-2.51, -1.45, 10.49], [-3.76, -0.73, 10.49], [-3.75, -0.72, 13.86], [-2.5, -1.44, 13.86], [-2.5, -1.44, 17.1], [-3.75, -0.72, 17.1], [-3.75, -0.72, 20.41], [-2.5, -1.45, 20.41], [-2.5, -1.45, 23.71], [-3.76, -0.73, 23.72], [-1.23, -0.72, 7.17], [-4.99, -1.44, 7.17], [-5.01, -1.45, 10.49], [-1.26, -0.73, 10.49], [-1.25, -0.72, 13.86], [-5.0, -1.44, 13.86], [-5.0, -1.44, 17.1], [-1.25, -0.72, 17.1], [-1.24, -0.72, 20.41], [-5.0, -1.45, 20.41], [-5.01, -1.44, 23.68], [-1.25, -0.72, 23.68], [-4.99, -15.89, 7.17], [-3.74, -16.61, 7.17], [-3.76, -16.62, 10.49], [-5.01, -15.9, 10.49], [-5.0, -15.89, 13.86], [-3.75, -16.61, 13.86], [-3.75, -16.61, 17.1], [-5.0, -15.89, 17.1], [-5.0, -15.89, 20.41], [-3.75, -16.62, 20.4], [-3.75, -16.61, 23.71], [-5.0, -15.89, 23.69], [-2.49, -15.89, 7.17], [-6.24, -16.61, 7.17], [-6.27, -16.62, 10.49], [-2.51, -15.9, 10.49], [-2.5, -15.89, 13.86], [-6.26, -16.61, 13.86], [-6.26, -16.61, 17.1], [-2.5, -15.89, 17.1], [-2.5, -15.89, 20.41], [-6.25, -16.62, 20.41], [-6.26, -16.61, 23.72], [-2.5, -15.89, 23.69], [-4.5, -10.0, 36.07], [-4.5, -6.52, 35.64], [-1.99, -7.61, 35.03], [-2.0, -10.14, 33.73], [-4.5, -11.19, 32.76], [-4.5, -7.75, 32.63], [-2.0, -10.25, 30.29], [-2.0, -6.81, 30.23], [-4.5, -7.81, 29.19], [-4.52, -10.3, 27.82], [-2.02, -11.41, 27.23], [-2.01, -7.93, 26.91], [-2.0, -4.22, 36.07], [-1.99, -0.74, 35.64], [-4.5, -1.83, 35.03], [-4.5, -4.36, 33.73], [-2.0, -5.41, 32.76], [-2.0, -1.97, 32.63], [-4.5, -4.48, 30.28], [-4.5, -1.03, 30.23], [-1.99, -2.04, 29.19], [-1.99, -4.52, 27.8], [-4.49, -5.62, 27.22], [-4.47, -2.12, 26.92], [-7.0, -15.78, 36.07], [-1.99, -12.3, 35.64], [-4.5, -13.38, 35.03], [-4.5, -15.92, 33.73], [-7.0, -16.96, 32.76], [-2.0, -13.53, 32.63], [-4.5, -16.03, 30.3], [-4.51, -12.58, 30.23], [-2.02, -13.6, 29.2], [-7.0, -16.07, 27.82], [-4.49, -17.18, 27.24], [-4.53, -13.69, 26.92]], "largest_force_eV_per_A": 0.041}, "run_times": ["structure search with the learned potential PET-MAD and D3 (228 atoms): 770 s on 16 vCPUs (Intel Xeon).", "r²SCAN+rVV10 potentials and edges of a bulk crystal in our DFT code (4 atoms): 3 s on 16 vCPUs (AMD EPYC).", "HSE06 band edges of a bulk crystal in our DFT code (4 atoms): 4 s on 16 vCPUs (AMD EPYC).", "r²SCAN+rVV10 relaxation of a slab in our DFT code, 2 runs (192 to 228 atoms): 175 to 571 s each on 16 vCPUs (Intel Xeon).", "r²SCAN+rVV10 single point of a slab in our DFT code, 2 runs (192 to 228 atoms): 255 to 375 s each on 16 vCPUs (Intel Xeon).", "r²SCAN+rVV10 relaxation of a slab in our DFT code (36 atoms): 126 s on 16 vCPUs (Intel Xeon).", "r²SCAN+rVV10 single point of a slab in our DFT code (36 atoms): 280 s on 16 vCPUs (Intel Xeon)."]}